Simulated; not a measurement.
{"material": "amorphous Ge₂₀As₇Se₇₃", "family": "chalcogenide glasses", "design": {"Ge": 20, "As": 7, "Sb": 0, "Si": 0, "Ga": 0, "chalcogens": {"Se": 100}}, "nominal_atomic_percent": {"Ge": 20, "As": 7, "Se": 73.0}, "method": "One small cell of this glass, which a learned potential quenched from the melt. r²SCAN-D3 in the DFT code relaxed the atoms without spin, in a cell whose volume the potential had set, and HSE06 was run on the result. A gap lies between a cell's highest filled and lowest empty levels at Γ. The gap without tail states leaves about four orbitals per hundred atoms out of each band. The formation energy is from the elements' crystals, with no correction. The quench is many orders of magnitude faster than any real melt's, and the glass has no hydrogen or pores, so a deposited film may be denser or lighter. This composition may crystallise or unmix when it is really melted. In tests r²SCAN-D3 lowered the potential's resting cells by 20 to 75 meV/atom, so the potential's structures are approximate.", "check_against_measurements": "None of these values has been checked against measurements.", "atoms_in_the_cell": {"As": 4, "Ge": 16, "Se": 57}, "shows_crystalline_order": false, "formation_energy_ev_per_atom": -0.117, "r2scan_gap_ev": 1.308, "r2scan_gap_without_tail_states_ev": 1.64, "hse06_gap_ev": 1.898, "hse06_gap_without_tail_states_ev": 2.239, "relaxation": {"converged": true, "steps": 26, "energy_change_ev": -2.352, "largest_force_left_ev_per_angstrom": 0.039}, "structure_from_the_learned_potential": {"cubic_cell_side_angstrom": 13.581, "positions_angstrom": {"As": [[0.332, 6.212, 5.85], [6.303, 9.011, 4.368], [11.189, 12.731, 11.233], [11.905, 9.647, 6.91]], "Ge": [[13.168, 2.538, 4.549], [6.819, 3.163, 2.469], [12.261, 12.651, 7.997], [7.976, 5.318, 0.546], [6.622, 8.658, 0.761], [13.391, 2.786, 8.34], [10.18, 3.251, 6.589], [8.256, 12.746, 12.131], [0.483, 0.51, 1.851], [5.692, 11.628, 6.679], [12.023, 5.685, 4.364], [0.55, 10.759, 1.648], [3.894, 9.77, 8.943], [7.126, 1.132, 5.553], [0.47, 8.136, 3.073], [1.519, 7.169, 9.109]], "Se": [[6.959, 13.349, 10.22], [11.201, 1.47, 5.383], [12.78, 10.556, 8.981], [3.811, 4.864, 1.591], [4.128, 13.213, 7.537], [6.132, 9.863, 8.188], [11.859, 11.301, 1.174], [12.327, 7.151, 11.229], [1.744, 8.11, 11.258], [9.627, 10.908, 11.564], [2.754, 1.949, 13.162], [9.269, 7.783, 8.78], [11.712, 7.701, 3.174], [8.125, 1.415, 3.397], [11.791, 11.817, 5.832], [4.5, 2.992, 2.976], [11.827, 13.368, 2.293], [5.335, 1.03, 11.349], [0.833, 3.772, 6.272], [9.927, 0.789, 12.504], [6.624, 4.254, 10.337], [1.022, 8.607, 0.811], [12.741, 6.894, 8.91], [3.124, 11.965, 9.386], [3.563, 4.16, 12.972], [4.693, 10.762, 4.727], [1.341, 1.056, 3.986], [11.165, 3.443, 8.756], [10.237, 6.054, 11.445], [0.588, 2.413, 0.42], [1.832, 6.435, 3.985], [4.046, 8.629, 11.05], [5.925, 6.148, 9.107], [6.735, 6.854, 12.808], [7.897, 2.739, 7.135], [10.329, 5.478, 0.145], [8.796, 8.993, 1.652], [2.447, 8.593, 7.449], [10.07, 5.449, 5.651], [8.09, 10.369, 3.417], [0.553, 0.535, 8.106], [1.01, 3.743, 10.184], [0.905, 10.303, 3.947], [7.836, 12.554, 6.289], [2.619, 5.047, 9.072], [4.966, 2.702, 9.724], [9.495, 9.643, 7.348], [4.777, 1.221, 5.374], [5.029, 8.269, 2.462], [10.332, 13.454, 9.072], [6.932, 12.349, 0.449], [7.236, 3.092, 0.13], [1.886, 12.482, 0.822], [7.61, 5.366, 2.895], [7.689, 6.467, 7.587], [5.857, 10.516, 13.004], [12.435, 3.949, 2.802]]}}, "structure_relaxed_by_dft": {"cubic_cell_side_angstrom": 13.581, "positions_angstrom": {"As": [[0.159, 5.59, 6.124], [5.95, 9.367, 4.076], [11.126, 13.061, 11.483], [11.884, 9.605, 7.64]], "Ge": [[13.339, 2.267, 4.249], [6.642, 3.433, 2.351], [12.215, 12.678, 8.323], [7.875, 5.615, 0.485], [6.508, 9.037, 0.426], [13.575, 2.643, 8.147], [10.272, 2.981, 6.286], [8.105, 13.055, 12.176], [0.419, 13.581, 1.429], [5.505, 11.815, 6.495], [12.017, 5.339, 4.338], [0.726, 10.244, 1.584], [3.805, 9.882, 8.889], [7.066, 1.223, 5.435], [0.544, 7.951, 3.453], [1.333, 7.341, 9.361]], "Se": [[7.067, 13.365, 10.07], [11.464, 1.184, 5.23], [12.776, 10.754, 9.584], [3.429, 4.736, 1.375], [4.129, 13.429, 7.547], [5.892, 9.842, 7.754], [12.136, 10.604, 0.697], [12.437, 7.458, 11.9], [2.095, 8.093, 11.474], [9.574, 11.235, 11.842], [2.531, 1.693, 12.868], [9.111, 8.37, 9.767], [11.809, 7.596, 3.747], [7.978, 1.689, 3.271], [11.843, 11.623, 6.254], [4.308, 3.053, 2.72], [11.887, 12.579, 1.925], [5.28, 1.112, 10.867], [1.126, 3.358, 6.034], [9.767, 1.104, 12.666], [5.89, 4.752, 10.456], [1.226, 7.956, 1.172], [12.518, 7.156, 9.576], [3.291, 12.008, 9.579], [3.278, 3.863, 12.75], [4.449, 11.194, 4.479], [1.351, 0.718, 3.518], [11.539, 3.818, 8.141], [11.726, 5.343, 12.757], [0.187, 1.664, 13.344], [1.852, 6.363, 4.586], [4.291, 8.328, 10.639], [6.532, 6.052, 8.646], [6.819, 7.138, 12.579], [8.195, 2.464, 7.198], [10.251, 5.954, 0.858], [8.551, 9.217, 1.593], [2.069, 8.762, 7.612], [9.818, 4.843, 4.937], [7.862, 10.682, 3.292], [0.633, 0.413, 8.413], [1.302, 3.667, 9.857], [0.798, 10.236, 3.952], [7.715, 12.581, 6.021], [2.454, 5.33, 8.703], [5.125, 2.779, 9.303], [9.49, 9.796, 7.955], [4.791, 1.498, 5.535], [4.77, 8.843, 2.026], [10.418, 0.251, 9.276], [6.437, 12.619, 0.216], [7.189, 3.379, 0.027], [2.073, 12.014, 0.757], [7.177, 5.743, 2.746], [8.87, 6.229, 8.83], [5.72, 10.756, 12.513], [12.874, 3.892, 2.635]]}}, "run_times": ["a learned potential's quench at 0.5 K/ps in LAMMPS, 4 melts to a run, 4 runs (400 atoms): 6,047 to 6,236 s each on 4 vCPUs (AMD EPYC).", "a learned potential's quench of 6 small cells in LAMMPS (81 atoms): 169 s on 4 vCPUs (AMD EPYC).", "r²SCAN-D3 relaxation, 6 runs (77 to 81 atoms): 251 to 794 s each on 16 vCPUs (Intel Xeon).", "r²SCAN-D3 single point, 6 runs (77 to 81 atoms): 13 to 31 s each on 16 vCPUs (Intel Xeon).", "HSE06 single point, 6 runs (77 to 81 atoms): 60 to 91 s each on 16 vCPUs (Intel Xeon)."]}